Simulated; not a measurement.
{"material": "amorphous Si₁₉Ga₁₄Ge₇Se₆₀", "family": "chalcogenide glasses", "design": {"Ge": 7, "As": 0, "Sb": 0, "Si": 19, "Ga": 14, "chalcogens": {"Se": 100}}, "nominal_atomic_percent": {"Si": 19, "Ga": 14, "Ge": 7, "Se": 60.0}, "method": "One small cell of this glass, which a learned potential quenched from the melt. r²SCAN-D3 in the DFT code relaxed the atoms without spin, in a cell whose volume the potential had set, and HSE06 was run on the result. A gap lies between a cell's highest filled and lowest empty levels at Γ. The gap without tail states leaves about four orbitals per hundred atoms out of each band. The formation energy is from the elements' crystals, with no correction. The quench is many orders of magnitude faster than any real melt's, and the glass has no hydrogen or pores, so a deposited film may be denser or lighter. This composition may crystallise or unmix when it is really melted. In tests r²SCAN-D3 lowered the potential's resting cells by 20 to 75 meV/atom, so the potential's structures are approximate.", "check_against_measurements": "None of these values has been checked against measurements.", "atoms_in_the_cell": {"Ga": 12, "Ge": 6, "Se": 49, "Si": 15}, "shows_crystalline_order": false, "formation_energy_ev_per_atom": -0.385, "r2scan_gap_ev": 1.28, "r2scan_gap_without_tail_states_ev": 1.965, "hse06_gap_ev": 1.739, "hse06_gap_without_tail_states_ev": 2.484, "relaxation": {"converged": true, "steps": 13, "energy_change_ev": -2.382, "largest_force_left_ev_per_angstrom": 0.047}, "structure_from_the_learned_potential": {"cubic_cell_side_angstrom": 13.379, "positions_angstrom": {"Ga": [[7.315, 0.707, 9.362], [9.14, 8.979, 9.618], [0.158, 13.281, 1.772], [8.681, 12.132, 7.028], [2.695, 0.349, 8.844], [2.554, 12.975, 12.797], [1.066, 9.68, 0.28], [12.687, 7.651, 7.907], [11.74, 2.796, 4.307], [8.363, 1.673, 12.931], [2.296, 8.613, 11.922], [12.178, 8.193, 1.702]], "Ge": [[4.176, 5.945, 2.574], [2.156, 9.866, 9.778], [1.902, 3.118, 10.212], [2.237, 10.22, 6.476], [9.745, 10.443, 3.493], [12.405, 7.762, 11.67]], "Se": [[6.812, 8.52, 9.49], [1.964, 11.628, 1.41], [4.94, 13.246, 12.843], [3.969, 9.342, 8.101], [10.947, 1.518, 9.837], [3.602, 1.478, 2.64], [6.849, 10.675, 6.424], [4.418, 9.842, 12.158], [4.352, 2.1, 9.514], [8.931, 5.148, 8.211], [11.356, 5.015, 3.443], [3.501, 6.59, 4.847], [12.015, 9.815, 13.283], [0.93, 1.519, 13.354], [1.388, 4.41, 2.303], [0.137, 6.814, 5.855], [9.921, 11.384, 9.146], [9.05, 12.789, 12.483], [5.823, 12.182, 9.798], [2.389, 5.06, 8.765], [7.533, 2.844, 10.837], [11.228, 8.556, 3.799], [10.324, 3.1, 13.133], [3.472, 2.928, 5.808], [9.719, 1.548, 4.068], [4.193, 3.526, 13.24], [2.358, 6.234, 12.352], [1.268, 8.02, 2.161], [0.828, 1.758, 8.51], [9.885, 7.225, 11.263], [8.771, 6.187, 1.669], [7.809, 9.438, 13.101], [8.038, 7.388, 5.345], [7.856, 0.98, 7.082], [3.506, 12.615, 6.807], [0.315, 9.927, 8.216], [10.406, 8.516, 7.481], [1.813, 12.197, 10.575], [13.358, 0.851, 4.094], [5.885, 8.022, 2.628], [12.598, 5.667, 9.417], [10.757, 11.658, 5.561], [12.177, 6.122, 0.307], [5.993, 6.441, 12.519], [7.157, 1.832, 1.593], [6.185, 4.409, 3.664], [12.027, 3.473, 6.584], [5.765, 4.981, 7.433], [11.274, 12.236, 1.971]], "Si": [[5.035, 1.611, 0.867], [2.482, 2.776, 1.16], [11.219, 13.276, 3.99], [9.871, 3.246, 10.944], [7.166, 7.518, 0.757], [3.947, 3.699, 7.902], [9.385, 13.278, 10.33], [7.357, 6.399, 3.442], [9.776, 6.498, 6.569], [6.215, 8.562, 11.676], [1.054, 6.144, 0.807], [5.199, 11.345, 7.801], [10.402, 5.36, 9.952], [11.693, 5.503, 5.619], [4.722, 4.804, 5.429]]}}, "structure_relaxed_by_dft": {"cubic_cell_side_angstrom": 13.379, "positions_angstrom": {"Ga": [[7.573, 0.665, 9.428], [9.386, 8.966, 9.591], [12.444, 0.16, 0.808], [8.765, 12.244, 7.042], [2.566, 0.42, 8.626], [2.535, 13.142, 12.748], [1.089, 9.88, 0.23], [12.856, 7.4, 7.891], [11.451, 2.543, 4.463], [8.459, 1.587, 13.115], [2.615, 8.696, 12.16], [12.088, 8.252, 1.701]], "Ge": [[4.129, 6.291, 2.526], [2.27, 9.852, 9.96], [1.439, 3.261, 9.854], [2.404, 10.037, 6.507], [9.409, 10.17, 3.789], [12.537, 7.745, 11.624]], "Se": [[7.039, 8.758, 9.563], [1.531, 11.969, 1.211], [4.912, 13.247, 12.828], [4.116, 9.45, 8.308], [11.118, 1.425, 10.052], [3.549, 1.545, 2.521], [6.909, 10.788, 6.416], [4.737, 9.78, 12.48], [3.998, 2.203, 9.512], [8.871, 5.184, 8.35], [11.465, 4.709, 3.417], [3.668, 6.925, 4.898], [12.007, 9.755, 13.19], [1.201, 1.851, 12.91], [1.59, 4.532, 2.225], [0.136, 6.564, 5.811], [10.197, 11.333, 9.221], [9.134, 12.715, 12.64], [5.752, 12.431, 9.797], [2.506, 5.391, 8.858], [7.629, 2.723, 10.986], [11.092, 8.351, 3.768], [10.309, 3.149, 13.303], [3.127, 3.229, 5.774], [9.393, 1.406, 4.021], [4.466, 3.631, 13.229], [2.418, 6.298, 12.313], [1.227, 8.151, 2.165], [0.762, 1.704, 7.96], [10.049, 7.227, 11.267], [8.78, 5.966, 1.866], [8.19, 9.395, 13.241], [7.843, 7.197, 5.604], [8.091, 1.109, 7.185], [3.47, 12.482, 6.74], [0.46, 9.695, 8.287], [10.569, 8.405, 7.467], [1.805, 12.226, 10.469], [12.905, 0.714, 3.777], [6.153, 8.169, 2.614], [12.65, 5.479, 9.437], [10.671, 11.586, 5.664], [12.289, 6.154, 0.245], [6.394, 6.444, 12.45], [7.15, 1.673, 1.701], [5.909, 4.531, 3.545], [11.611, 3.32, 6.709], [5.766, 4.857, 7.361], [10.538, 11.692, 2.162]], "Si": [[5.109, 1.626, 0.818], [2.624, 2.912, 0.954], [10.841, 13.101, 3.88], [9.967, 3.141, 11.073], [7.432, 7.457, 0.794], [3.774, 3.856, 7.892], [9.474, 13.182, 10.486], [7.328, 6.41, 3.552], [9.774, 6.377, 6.61], [6.551, 8.632, 11.768], [1.151, 6.293, 0.792], [5.303, 11.477, 7.844], [10.455, 5.272, 9.963], [11.646, 5.267, 5.593], [4.591, 4.942, 5.443]]}}, "run_times": ["a learned potential's quench at 0.5 K/ps in LAMMPS, 4 melts to a run, 4 runs (400 atoms): 5,948 to 6,018 s each on 4 vCPUs (AMD EPYC).", "a learned potential's quench of 6 small cells in LAMMPS (82 atoms): 525 s on 4 vCPUs (AMD EPYC).", "r²SCAN-D3 relaxation, 6 runs (76 to 82 atoms): 85 to 558 s each on 16 vCPUs (AMD EPYC).", "r²SCAN-D3 single point, 6 runs (76 to 82 atoms): 11 to 19 s each on 16 vCPUs (AMD EPYC, Intel Xeon).", "HSE06 single point, 6 runs (76 to 82 atoms): 27 to 45 s each on 16 vCPUs (AMD EPYC, Intel Xeon)."]}